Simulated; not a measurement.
{"formula": "Y2InSi2", "space_group": "Pbam", "property": "Bader charges", "method": {"name": "r²SCAN, with Bader's analysis of the density", "program": "our DFT code", "known_error": "In our tests on over 100 crystals, our DFT code's and VASP's mean charges of an element differed by 0.01 e in the median, and by about 0.3 e at most, in perchlorates, where our DFT code's match a calculation with all the electrons."}, "notes": ["Sites are numbered by element in the order of the structure's list, and are given only where an element's atoms differ by 0.05 e or more.", "A Bader charge is not an oxidation state: in a salt it's usually smaller, and in an alloy it also counts how the atoms share the space.", "Our own script averages the atoms' charges, and gives any maximum of the density on a bond between two like atoms of a non-metal or metalloid to those atoms.", "Electrons between the atoms, as in an electride, count as an atom's unless the density has a maximum there."], "caution": "The crystal's structure or ground state is in some doubt; see the notes after the results.", "values": {"mean_charges_e": {"Y": 1.55, "In": -0.58, "Si": -1.26}, "charges_of_unlike_sites_e": {"Si1": -1.19, "Si2": -1.34}, "mean_basin_volumes_Å3": {"Y": 16.6, "In": 29.4, "Si": 23.8}}, "structure": {"cell": {"a": 7.348, "b": 14.257, "c": 4.2}, "sites": [["Y", "4g", 0.1041, 0.2187, 0], ["Y", "4g", 0.2415, 0.9649, 0], ["In", "4h", 0.0631, 0.6184, 0.5], ["Si", "4h", 0.0547, 0.0776, 0.5], ["Si", "4h", 0.1864, 0.8128, 0.5]], "relaxed_in": "r²SCAN", "starting_structure": "a guess, made by putting other elements into another crystal's structure, and relaxing or resizing it with learned potentials"}, "ground_state": {"method": "r²SCAN", "program": "our DFT code", "energy_above_hull_meV_per_atom": 12, "magnetic_order": "none"}, "notes_on_the_results": {"notes": ["The remaining notes are on the crystal's structure and ground state.", "Learned potentials relaxed some other structures of this formula and put them higher, and DFT didn't calculate them, so one may still be lower."]}, "run_times": {"this_property": ["Our DFT code, r²SCAN single point with Bader charges (20 atoms, 216 k-points): 25 s on 16 vCPUs (AMD EPYC)."]}}